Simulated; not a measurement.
{"series": "Local modes of P_Si–v_Si(-3) across hosts", "what_changes": "the host", "about": "These values are gathered from the members' own records, and the series may have further members that aren't given here. A pair of members is compared in the methods that have both. The methods disagree on it if two put it in opposite orders, each by more than any stated margin, and it's otherwise too close to tell if one is within that margin. Signs are counted likewise. A percentage is null where the mean size is within the margin. Agreement between methods doesn't show that they're right.", "quantities": [{"quantity": "the harmonic wavenumber of the highest local vibrational mode of the defect's light atoms and their neighbours, in cm⁻¹", "methods_and_checks": ["Plane-wave PAW DFT in VASP, by finite displacements, in cells of 64 to 224 sites. Each method relaxes the defect itself, on one fixed lattice. A mode counts as local only outside the host's phonon bands, so a defect with none may still vibrate faster than one whose mode lies in a gap between them. Another method's value is for the mode that is highest in r²SCAN, though it may not be that method's own highest. It's r²SCAN's value times their ratio, which may be from a smaller cell or fewer k-points. A small v is a vacancy. For modes of heavier atoms, r²SCAN passed a check against 45 measured lines in semiconductors, with none in an oxide. It found no mode for one. Its harmonic values of the rest were 2.0% off on average and 9% at worst, and its changes between defects in one host were 8% off, with the right sign in 269 of the 270 that were over 3%. HSE06 was about 2% off, and PBEsol and RPBE 3 to 4% too low."], "members": [{"member": "4H-SiC", "note": "In r²SCAN it lies 9% above the host's phonon bands. The light atom with the largest share is P (11%), which is nearest to C at 1.69 Å and C at 1.85 Å.", "r²SCAN": 1039.0, "HSE06": 1049.0, "PBEsol": 1021.0, "RPBE": 1018.0}, {"member": "hafnon, HfSiO₄", "note": "In r²SCAN it lies 3% above the host's phonon bands, but so near them that the longest longitudinal optical waves, which the cell lacks, may reach it. The light atom with the largest share is P (32%), which is nearest to O at 1.53 Å and O at 1.53 Å. Its form may be metastable in r²SCAN.", "r²SCAN": 1155.0, "HSE06": 1166.0, "PBEsol": 1134.0, "RPBE": 1142.0}, {"member": "zircon, ZrSiO₄", "note": "In r²SCAN it lies 3% above the host's phonon bands, but so near them that the longest longitudinal optical waves, which the cell lacks, may reach it. The light atom with the largest share is P (30%), which is nearest to O at 1.53 Å and O at 1.53 Å.", "r²SCAN": 1138.0, "HSE06": 1148.0, "PBEsol": 1114.0, "RPBE": 1119.0}, {"member": "α-quartz SiO₂", "note": "In r²SCAN it lies 10% above the host's phonon bands. The light atom with the largest share is P (40%), which is nearest to O at 1.45 Å and O at 1.57 Å.", "r²SCAN": 1346.0, "HSE06": 1365.0, "PBEsol": 1316.0, "RPBE": 1303.0}, {"member": "β-Si₃N₄", "note": "In r²SCAN it lies 29% above the host's phonon bands. The light atom with the largest share is P (16%), which is nearest to N at 1.50 Å and N at 1.72 Å.", "r²SCAN": 1443.0, "HSE06": 1448.0, "PBEsol": 1424.0, "RPBE": 1426.0}], "agreement": {"margin": 10.0, "all methods": {"on_each_member's_sign": {"agree": 5, "disagree": 0}, "on_each_pair's_order": {"agree": 10, "disagree": 0}}, "HSE06 against r²SCAN": {"on_each_member's_sign": {"agree": 5, "disagree": 0}, "on_each_pair's_order": {"agree": 10, "disagree": 0}, "mean_difference": 11.0, "mean_absolute_difference_as_percent_of_the_mean_size": 0.9, "mean_absolute_difference_in_changes_between_members_as_percent_of_their_mean_size": 2.9}, "PBEsol against r²SCAN": {"on_each_member's_sign": {"agree": 5, "disagree": 0}, "on_each_pair's_order": {"agree": 10, "disagree": 0}, "mean_difference": -22.4, "mean_absolute_difference_as_percent_of_the_mean_size": 1.8, "mean_absolute_difference_in_changes_between_members_as_percent_of_their_mean_size": 2.9}, "RPBE against r²SCAN": {"on_each_member's_sign": {"agree": 5, "disagree": 0}, "on_each_pair's_order": {"agree": 10, "disagree": 0}, "mean_difference": -22.6, "mean_absolute_difference_as_percent_of_the_mean_size": 1.8, "mean_absolute_difference_in_changes_between_members_as_percent_of_their_mean_size": 6.3}}}]}